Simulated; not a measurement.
{"material": "C2/m TaSb₂(001) on P-4m2 AlInAs₂(100) [zincblende (110)]", "family": "metals on semiconductors and insulators", "design": {"substrate": "AlInAs2", "film": "TaSb2", "fit": 1}, "method": "One abrupt interface between two stoichiometric slabs in vacuum, at 0 K, with the film strained to the substrate. Indices are on the axes of each space group's standard setting. Each crystal was relaxed beforehand in r²SCAN+rVV10 in VASP. The learned potential PET-MAD ranked its faces and endings, and with D3 chose the arrangement, and but for magnetic metals and some other magnets set the film's thinning and inner displacements and each slab's far face, which DFT holds as they are. r²SCAN+rVV10 in our DFT code (PAW, 480 eV, dipole correction) relaxed up to 6 Å on each side of the interface, and the same atoms of each slab alone, for up to three pairs of endings. The values are those of the pair with the highest work of separation less the cost of its two cuts, which is the potential's less what the bare slabs gain in DFT. Band edges are those of the unstrained bulk crystals in HSE06, plus any spin–orbit shift from r²SCAN in VASP, lined up by the atoms' potentials in each slab's middle, and followed to the interface along any field there.", "check_against_measurements": {"summary": "The barriers were compared with published measurements on 249 pairs, whatever face was measured and with a pair's two barriers related by its measured gap, and were 0.45 eV off for electrons and 0.53 for holes (root mean square), with the largest misses on wide gaps. Their differences between two substrates under one metal beat predicting none, though for electrons only narrowly without the gaps of over 5 eV, but those between two metals on one substrate didn't: they were 0.44 eV off against 0.38, though 70% of those measured at 0.2 eV or more had the right sign. The works were compared with those of 62 pairs, mostly from liquid drops on ceramics or glass and then raised by 28% (the median by which the solid metals' calculated surface energies exceed their liquids' measured surface tensions), and were 0.76 J/m² too high on average, most of all on nitrides, SiC and diamond, and their differences were worse than predicting none (1.04 against 0.54 J/m²). The dipole is unchecked. Where two metals' barriers were calculated to differ by 0.65 eV or more, the measured difference was typically a third of that, so a ranking of metals is the calculation's, and may not hold in real contacts. The 25 electron barriers that were calculated at 0.6 eV or less, with 1.5 eV or more for holes, were 0.5 eV too low on average. About a fifth of the library was added after this comparison: most of its magnets, ordered alloys and semimetals, every crystal of over 24 atoms, and those with Pr, Nd or a noble gas. Eleven electron barriers with those metals, seven of them Cr's, were then 0.77 eV off, or 0.43 without Cr on BN, which was 2.2 eV too low. Three more were stopped unfinished.", "properties": {"electron barrier": {"bar": "missed, with an error in a change of substrate of 0.63 eV, against a bar of 0.40 and 1.31 for predicting no change", "least_change_taken_as_resolved": "0.65 eV"}, "hole barrier": {"bar": "missed, with an error in a change of substrate of 0.80 eV, against a bar of 0.40 and 1.71 for predicting no change", "least_change_taken_as_resolved": "0.8 eV"}}, "failed": {"a barrier's change between two metals on one substrate": "an error of 0.44 eV, against a bar of 0.40 and 0.38 for predicting no change", "work of separation": "an error in a change of 1.04 J/m², against a bar of 0.45 and 0.54 for predicting no change"}}, "known_limit": "Against measurements of liquid metals on crystals with a gap, this method's works of separation did worse than predicting no change. They are those of ideal, clean faces, and can be many times the measured ones, above all on diamond, SiC and nitrides.", "warnings": ["Under this face, AlInAs₂'s ordered cell has planes with unlike shares of In and Al, where a random alloy's are alike. So its bare levels and the values belong to this ordering and ending, and needn't be the alloy's.", "AlInAs₂ is a small ordered cell, which stands for a crystal whose mixed atoms are usually disordered. Its gap and band edges may differ from a random one's by a few tenths of an eV.", "Nothing tests how far the two crystals would react in time, or whether this interface could be grown. Other faces, endings or oxygen contents can give very different values."], "caution": "Some of these results are doubtful; see the notes after them.", "substrate": {"formula": "AlInAs2", "space_group": "P-4m2", "lattice_lengths_A": [4.14, 4.14, 5.898], "face": "(100)", "cells_in_the_ending": 1, "outer_planes_before_relaxing": "InAs, AlAs at 2.1 Å", "on_the_relaxed_bare_face": "each element's outermost atom lies at a depth of 0.0 Å for As, 0.7 Å for In and 2.2 Å for Al", "hse06_gap_eV": 1.4, "r2scan_rvv10_gap_without_spin_orbit_coupling_eV": 1.22, "spin_orbit_coupling_included": true, "bare_ionisation_energy_eV": 5.33, "bare_electron_affinity_eV": 3.93}, "film": {"formula": "TaSb2", "space_group": "C2/m", "lattice_lengths_A": [10.245, 3.672, 8.328], "face": "(001)", "cells_in_the_ending": 1, "outer_planes_before_relaxing": "Ta, Sb at 0.6 Å, Sb at 2.2 Å, Ta at 2.7 Å", "on_the_relaxed_bare_face": "each element's outermost atom lies at a depth of 0.0 Å for Sb and 0.1 Å for Ta", "note": "The lattice lengths are the unstrained crystal's, and the bare levels the strained film's.", "bare_work_function_eV": 3.8}, "fit": "4 cells of TaSb₂(001) on 3 of AlInAs₂(100), with [010] along [011], in 73.3 Å² and 120 atoms; the film is strained by −0.7% and −2.0% in the plane and +1.0% along its normal", "values": {"electron_barrier_eV": 0.79, "hole_barrier_eV": 0.61, "work_of_separation_J_per_m2": 1.84, "shortest_distance_across_A": 2.49, "interface_dipole_eV": -0.93}, "standard_errors": {"work_of_separation_J_per_m2": 0.04, "electron_barrier_eV": 0.08, "hole_barrier_eV": 0.08, "interface_dipole_eV": 0.02, "shortest_distance_across_A": 0.05}, "definitions": {"electron_barrier_eV": "The substrate's conduction edge less the Fermi level.", "hole_barrier_eV": "The Fermi level less the substrate's valence edge.", "work_of_separation_J_per_m2": "The energy to part the interface into two relaxed slabs, with the film still strained.", "shortest_distance_across_A": "The shortest distance between an atom of the substrate and one of the film.", "interface_dipole_eV": "How far joining raises the film's levels against the substrate's, from where a common vacuum level puts them.", "standard_errors": "Rough allowances for tied endings, a field in a slab, charge in r²SCAN's bands or a semimetal's gap on the k-mesh. They aren't statistical, and leave out the method's own error."}, "search": ["the learned potential PET-MAD, with D3's dispersion, relaxed 96 placings of 6 pairs of endings, and has a work of separation of 1.81 J/m² for this one", "AlInAs₂ ends, before relaxing and in one cell of its face, in InAs, AlAs at 2.1 Å", "TaSb₂ ends, before relaxing and in one cell of its face, in Ta, Sb at 0.6 Å, Sb at 2.2 Å, Ta at 2.7 Å", "AlInAs₂'s indices are on its ordered cell's axes, and its (100) is the (110) face of its parent zincblende"], "other_endings": ["in the same DFT with AlInAs₂ ending in AlAs, InAs at 2.1 Å, which ranks 0.07 J/m² behind: electron barrier 0.64 eV, hole barrier 0.76 eV, dipole −0.89 eV and work of separation 1.77 J/m², with a bare ionisation energy of 5.44 eV for AlInAs₂ and Ta–As nearest across (its joined cell's furthest atom, of Al, moved 0.97 Å)", "in the same DFT with AlInAs₂ ending in AlAs, InAs at 2.1 Å and TaSb₂ ending in Sb, Ta at 2.0 Å, Sb at 2.5 Å, which ranks 0.85 J/m² behind: electron barrier 0.80 eV, hole barrier 0.60 eV, dipole −0.13 eV and work of separation 0.87 J/m², with a bare ionisation energy of 5.44 eV for AlInAs₂, a bare work function of 4.71 eV for TaSb₂ and Sb–Al nearest across (its joined cell's furthest atom, of Sb, moved 1.26 Å; less sure, for a rearranged joined cell and a rearranged bare slab)", "another pair of endings ties with the first, in this ranking or in the potential's alone, so its values could have come first"], "bonding": "shortest distance across 2.49 Å (Ta–As, the film's atom first); contacts within 1.17 times their covalent radii and 0.7 Å of both atoms' shortest: Ta–As 6.8 per nm² at 2.49–2.77 Å, Ta–In 6.8 per nm² at 2.81–2.97 Å, Sb–In 1.4 per nm² at 3.26 Å", "structure": {"cell_A": [[4.14, 5.898, 0.0], [-8.28, 5.898, 0.0], [0.0, 0.0, 51.2]], "symbols": "Al As In As Al As In As Al As In As Al As In As Al As In As Al As In As Al As In As Al As In As Al As In As Al As In As Al As In As Al As In As Al As In As Al As In As Al As In As Al As In As Al As In As Al As In As Sb Sb Ta Sb Sb Ta Sb Sb Ta Sb Sb Ta Sb Sb Ta Sb Sb Ta Sb Sb Ta Sb Sb Ta Sb Sb Ta Sb Sb Ta Sb Sb Ta Sb Sb Ta Sb Sb Ta Sb Sb Ta Sb Sb Ta Sb Sb Ta", "substrate_atoms": 72, "positions_from_the_learned_potential_A": [[-2.07, 8.45, 7.4], [-4.14, 7.37, 6.65], [-4.14, 5.93, 8.88], [-2.07, 10.22, 9.06], [-2.07, 8.83, 11.11], [-4.14, 7.47, 11.05], [-4.14, 5.9, 13.15], [-2.07, 10.2, 13.15], [-2.07, 8.85, 15.22], [-4.14, 7.5, 15.22], [-4.14, 5.9, 17.29], [-2.07, 10.2, 17.29], [-2.07, 8.85, 19.36], [-4.14, 7.5, 19.36], [-4.14, 5.9, 21.43], [-2.07, 10.2, 21.43], [-2.07, 8.85, 23.5], [-4.14, 7.5, 23.5], [-4.1, 5.9, 25.56], [-2.07, 10.28, 25.5], [-1.95, 8.86, 27.47], [-4.14, 7.7, 27.48], [-4.04, 6.19, 29.53], [-5.75, 4.12, 29.55], [-6.21, 8.45, 7.4], [-0.0, 1.47, 6.65], [0.0, 0.03, 8.88], [2.07, 4.32, 9.06], [-6.21, 8.83, 11.11], [-0.0, 1.58, 11.05], [0.0, 0.0, 13.15], [2.07, 4.3, 13.15], [2.07, 2.95, 15.22], [0.0, 1.6, 15.22], [0.0, 0.0, 17.29], [2.07, 4.3, 17.29], [2.07, 2.95, 19.36], [0.0, 1.6, 19.36], [0.0, 0.0, 21.43], [2.07, 4.3, 21.43], [2.07, 2.95, 23.5], [0.0, 1.6, 23.5], [-0.02, 0.07, 25.64], [2.08, 4.3, 25.53], [1.98, 2.98, 27.58], [-0.01, 1.52, 27.85], [-3.79, 11.52, 29.86], [1.89, 4.32, 29.62], [-2.07, 2.56, 7.4], [-0.0, 7.37, 6.65], [0.0, 5.93, 8.88], [-2.07, 4.32, 9.06], [-2.07, 2.93, 11.11], [-0.0, 7.47, 11.05], [-0.0, 5.9, 13.15], [-2.07, 4.3, 13.15], [-2.07, 2.95, 15.22], [0.0, 7.5, 15.22], [-0.0, 5.9, 17.29], [-2.07, 4.3, 17.29], [-2.07, 2.95, 19.36], [0.0, 7.5, 19.36], [-0.0, 5.9, 21.43], [-2.07, 4.3, 21.43], [-2.07, 2.95, 23.5], [0.0, 7.5, 23.5], [-0.01, 5.82, 25.49], [-2.07, 4.24, 25.66], [-2.1, 2.9, 27.79], [0.02, 7.41, 27.53], [-0.27, 6.43, 29.93], [-2.56, 3.9, 30.06], [2.79, 6.69, 44.55], [-0.03, 6.46, 43.86], [1.81, 7.37, 41.85], [-0.54, 9.05, 41.31], [0.21, 6.28, 39.67], [3.04, 6.51, 39.1], [-0.37, 8.96, 37.1], [1.82, 7.34, 36.6], [1.54, 5.37, 34.62], [-0.82, 7.04, 34.0], [1.98, 7.24, 32.34], [-0.36, 8.96, 31.78], [-2.39, 8.16, 44.55], [-5.21, 7.94, 43.86], [-3.37, 8.84, 41.85], [2.57, 4.63, 41.31], [-4.96, 7.76, 39.67], [-2.13, 7.99, 39.1], [2.74, 4.53, 37.1], [-3.36, 8.82, 36.6], [-3.63, 6.83, 34.59], [-5.93, 8.53, 34.08], [-3.19, 8.66, 32.26], [2.71, 4.51, 31.94], [0.72, 3.74, 44.55], [-2.1, 3.51, 43.86], [-0.26, 4.42, 41.85], [-2.61, 6.1, 41.31], [-1.86, 3.33, 39.67], [0.97, 3.56, 39.1], [-2.44, 6.01, 37.1], [-0.25, 4.4, 36.6], [-0.54, 2.38, 34.6], [-2.9, 4.07, 34.02], [-0.09, 4.27, 32.47], [-2.38, 5.86, 31.85], [-4.46, 5.21, 44.55], [-3.14, 10.88, 43.86], [-5.44, 5.89, 41.85], [0.5, 1.68, 41.31], [-2.9, 10.71, 39.67], [-4.2, 5.04, 39.1], [0.67, 1.58, 37.1], [-5.42, 5.87, 36.6], [-1.57, 9.76, 34.57], [-3.91, 11.42, 34.08], [-5.24, 5.8, 32.4], [0.64, 1.58, 32.1]], "relaxed_positions_A": [[-2.07, 8.45, 7.4], [-4.14, 7.37, 6.65], [-4.14, 5.93, 8.88], [-2.07, 10.22, 9.06], [-2.07, 8.83, 11.11], [-4.14, 7.47, 11.05], [-4.14, 5.9, 13.15], [-2.07, 10.2, 13.15], [-2.07, 8.85, 15.22], [-4.14, 7.5, 15.22], [-4.14, 5.9, 17.29], [-2.07, 10.2, 17.29], [-2.07, 8.85, 19.36], [-4.14, 7.5, 19.36], [-4.14, 5.9, 21.43], [-2.07, 10.2, 21.43], [-2.07, 8.85, 23.5], [-4.14, 7.5, 23.5], [-4.06, 5.88, 25.53], [-2.05, 10.3, 25.47], [-1.88, 8.93, 27.46], [-4.03, 7.69, 27.4], [-3.92, 6.29, 29.54], [-5.73, 4.29, 29.53], [-6.21, 8.45, 7.4], [-0.0, 1.47, 6.65], [0.0, 0.03, 8.88], [2.07, 4.32, 9.06], [-6.21, 8.83, 11.11], [-0.0, 1.58, 11.05], [0.0, 0.0, 13.15], [2.07, 4.3, 13.15], [2.07, 2.95, 15.22], [0.0, 1.6, 15.22], [0.0, 0.0, 17.29], [2.07, 4.3, 17.29], [2.07, 2.95, 19.36], [0.0, 1.6, 19.36], [0.0, 0.0, 21.43], [2.07, 4.3, 21.43], [2.07, 2.95, 23.5], [0.0, 1.6, 23.5], [-0.06, 0.0, 25.57], [2.06, 4.24, 25.6], [2.02, 2.79, 27.62], [-0.06, 1.44, 27.74], [-3.75, 11.67, 29.9], [1.88, 3.4, 30.01], [-2.07, 2.56, 7.4], [-0.0, 7.37, 6.65], [0.0, 5.93, 8.88], [-2.07, 4.32, 9.06], [-2.07, 2.93, 11.11], [-0.0, 7.47, 11.05], [0.0, 5.9, 13.15], [-2.07, 4.3, 13.15], [-2.07, 2.95, 15.22], [0.0, 7.5, 15.22], [0.0, 5.9, 17.29], [-2.07, 4.3, 17.29], [-2.07, 2.95, 19.36], [0.0, 7.5, 19.36], [0.0, 5.9, 21.43], [-2.07, 4.3, 21.43], [-2.07, 2.95, 23.5], [0.0, 7.5, 23.5], [-0.0, 5.81, 25.51], [-2.06, 4.21, 25.67], [-2.08, 2.91, 27.85], [0.06, 7.4, 27.58], [-0.58, 6.97, 30.06], [-2.38, 3.9, 30.3], [2.71, 6.97, 44.59], [-0.11, 6.75, 43.9], [1.73, 7.66, 41.89], [-0.61, 9.34, 41.35], [0.13, 6.57, 39.71], [2.97, 6.8, 39.14], [-0.44, 9.24, 37.14], [1.74, 7.63, 36.64], [1.47, 5.66, 34.66], [-0.91, 7.35, 34.04], [1.92, 7.51, 32.38], [-0.42, 9.26, 31.87], [-2.46, 8.45, 44.59], [-5.28, 8.22, 43.9], [-3.44, 9.13, 41.89], [2.49, 4.92, 41.35], [-5.04, 8.05, 39.71], [-2.21, 8.27, 39.14], [2.66, 4.82, 37.14], [-3.43, 9.11, 36.64], [-3.72, 7.11, 34.63], [-6.05, 8.82, 34.1], [-3.24, 8.94, 32.37], [2.65, 4.75, 31.96], [0.64, 4.03, 44.59], [-2.18, 3.8, 43.9], [-0.34, 4.71, 41.89], [-2.68, 6.39, 41.35], [-1.94, 3.62, 39.71], [0.9, 3.85, 39.14], [-2.51, 6.29, 37.14], [-0.33, 4.68, 36.64], [-0.6, 2.68, 34.62], [-2.99, 4.36, 34.1], [-0.14, 4.62, 32.55], [-2.48, 6.11, 31.94], [-4.53, 5.5, 44.59], [-3.21, 11.17, 43.9], [-5.51, 6.18, 41.89], [0.42, 1.97, 41.35], [-2.97, 11.0, 39.71], [-4.28, 5.33, 39.14], [0.59, 1.87, 37.14], [-5.5, 6.16, 36.64], [-1.65, 10.06, 34.62], [-4.0, 11.76, 34.04], [-5.33, 6.08, 32.47], [0.59, 1.98, 31.94]], "largest_force_eV_per_A": 0.073}, "notes_on_the_results": {"warnings": ["TaSb₂ has few states at its Fermi level, which its faces, strain or doping can therefore move, and it's calculated without spin–orbit coupling.", "The joined cell has rearranged, moving an atom of In in AlInAs₂ by 1.3 Å, and another search could end elsewhere.", "The crystals have begun to react or mix, and the values include that. These atoms have lost at least half of their shortest bonds to their own crystal, and are bonded to the other: 1 As of AlInAs₂ (from In to Ta) and 1 In of AlInAs₂ (from As to Ta)."]}, "run_times": ["structure search with the learned potential PET-MAD and D3 (120 atoms): 373 s on 16 vCPUs (AMD EPYC).", "r²SCAN+rVV10 potentials and edges of a bulk crystal in our DFT code (4 atoms): 4 s on 16 vCPUs (AMD EPYC).", "HSE06 band edges of a bulk crystal in our DFT code (4 atoms): 7 s on 16 vCPUs (AMD EPYC).", "r²SCAN+rVV10 relaxation of a slab in our DFT code, 7 runs (48 to 120 atoms): 42 to 392 s each on 16 vCPUs (AMD EPYC, Intel Xeon).", "r²SCAN+rVV10 single point of a slab in our DFT code, 3 runs (120 atoms): 369 to 714 s each on 60 vCPUs (Intel Xeon).", "r²SCAN+rVV10 single point of a slab in our DFT code, 4 runs (48 to 72 atoms): 104 to 397 s each on 16 vCPUs (AMD EPYC, Intel Xeon)."]}